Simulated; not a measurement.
{"property": "how strain changes a point defect's energies", "host": "θ-Al2O3", "formula": "Al2O3", "defect": "N on a site of O paired with an interstitial H", "symbol": "N_O–H_i", "method": "Plane-wave PAW DFT, in a supercell of 190 sites with one k-point away from Γ, Gaussian smearing of 0.01 eV and no symmetry, at 0 K and without vibrations, dispersion or spin–orbit coupling. Each charge starts from its own lowest site, structure and spin, which a search of many sites, rebonded shapes and random moves had found in r²SCAN and HSE06, without strain and with an older build. HSE06 relaxed the atoms to 0.005 eV/Å without strain, and to 0.01 at each strain of the series. DD-r²SCAN and r²SCAN each moved the atoms again, without strain. Each method has its own lattice and elastic constants, and its cutoff's middle is 510 eV in HSE06, 570 eV in DD-r²SCAN and 570 eV in r²SCAN. DD-r²SCAN is a dielectric-dependent global hybrid on r²SCAN, whose 33.2% of exact exchange is the inverse of r²SCAN's optical permittivity. Each relaxed cell was searched for lower electronic states. A strained one starts from the unstrained structure and magnetic order, so another form may come lower under strain. Dipoles come from the stress less the perfect supercell's, averaged over the defect's own symmetry. Charged formation energies have Kumagai and Oba's correction, with r²SCAN's static permittivity and its slope in the strain. Their dipoles take the band edge's own slope, in place of the program's estimated offset.", "known_error": "Against measurements, and as a share of their mean size, HSE06 missed the volumes of 12 dopants in Si, Ge, GaAs and diamond by 20% on average, the pressure shifts of 16 levels in Si, Ge, GaAs and InP by 19%, and the traceless dipoles of 6 defects in Si and diamond by 26%, with every clear sign right. Most of those levels' shifts are largely the band's own. No other host was checked, and so no oxide or nitride.", "definitions": "Strain and stress are positive in tension. The conventional cell's a lies along x and its b in the plane of x and y, and tensors are listed as xx, yy, zz, yz, xz and xy. The elastic dipole is minus the formation energy's slope in the strain, with the atoms' chemical potentials fixed. The relaxation volume is that energy's slope in the pressure, where 1 Å³ is 6.24 meV/GPa. It's the crystal's change of volume at a fixed number of sites. An atom's listed neighbours are only its nearest, and may leave out bonds that are over about a tenth longer. A charged defect's values depend on where its electrons go, and have the Fermi level tied to the valence band's top unless they name the conduction band. Where a strain splits either edge, dipoles and slopes take its mean, while the series takes the highest valence state and the lowest conduction one. Under biaxial strain the crystal is a film on the named plane with a free face, and under uniaxial stress a bar along the named direction with free sides, both by linear elasticity. The values hold only for the printed form and its copies under the host's symmetry. Any form on an unlike site or along an unlike bond wasn't strained, though it can lie close in energy and have slopes of the other sign.", "notes": ["At the charge +2: In the search this pair lay above its separated parts at every Fermi level, so it isn't bound, and would last only while they can't move.", "At the charge -2: In the search this pair lay above its separated parts at every Fermi level, so it isn't bound, and would last only while they can't move."], "host_crystal": {"space_group": "C2/m", "a_b_c_Å": {"HSE06": [11.802, 2.908, 5.615], "DD-r²SCAN": [11.706, 2.886, 5.578], "r²SCAN": [11.809, 2.91, 5.621]}, "β_in_HSE06_degrees": 104.1, "volume_per_atom_Å3": {"HSE06": 9.35, "DD-r²SCAN": 9.14, "r²SCAN": 9.37}, "bulk_modulus_GPa": {"HSE06": 203, "DD-r²SCAN": 219, "r²SCAN": 203}, "elastic_constants_in_HSE06_GPa": {"C11": 295, "C12": 123, "C13": 148, "C15": -30, "C22": 427, "C23": 72, "C25": 16, "C33": 443, "C35": 16, "C44": 81, "C46": 23, "C55": 112, "C66": 132}, "band_gap_eV": {"HSE06": 6.6, "DD-r²SCAN": 8.9, "r²SCAN": 5.57}, "gap_under_pressure_meV_per_GPa": {"HSE06": 45.4, "DD-r²SCAN": 45.2, "r²SCAN": 44.9}, "dipole_to_add_per_unit_charge_for_the_conduction_band_in_HSE06_eV": [8.7, 9.1, 10.5, 0.0, -1.7, 0.0]}, "states": [{"charge": 2, "net_spin_μB": 0, "structure_in_HSE06": {"point_group_within_0.1_Å": "m", "in_words": "One H lies between the sites, with 1 O at 0.97 Å. One N has 1 O at 1.55 Å and 3 Al at 1.90 to 2.00 Å, and lies 0.56 Å from a site of O, which in the perfect crystal has 3 neighbours at a mean 1.79 Å. The host's other largest moves are O by 0.59 Å.", "nearest_atoms_Å": ["H 1.34 -0.01 0.81", "N -1.35 0.01 -0.81", "O 2.30 0.01 0.67", "O -1.02 0.01 -2.32", "Al -0.49 1.53 -0.04", "Al -0.49 -1.51 -0.05", "Al -3.33 0.01 -0.63"]}, "Bader_charges_and_volumes_in_HSE06": "H +0.60 e and 1.6 Å³; N -1.36 e and 12.6 Å³; the perfect host's Al +2.58 e and 3.3 Å³; the perfect host's O -1.72 e and 13.4 Å³", "elastic_dipole_eV": {"HSE06": [15.0, 11.0, -5.5, 0.0, 5.0, 0.0], "DD-r²SCAN": [16.1, 11.6, -6.1, 0.0, 5.3, 0.0], "r²SCAN": [14.8, 11.1, -5.1, 0.0, 4.8, 0.0]}, "relaxation_volume_Å3": {"HSE06": 6.7, "DD-r²SCAN": 6.7, "r²SCAN": 6.7}, "relaxation_volume_with_the_Fermi_level_at_the_conduction_band_Å3": {"HSE06": 21.3, "DD-r²SCAN": 21.1, "r²SCAN": 21.1}, "slopes_of_the_formation_energy": {"meV_per_%_of_biaxial_strain": {"(0 0 1)": {"HSE06": -297, "DD-r²SCAN": -319, "r²SCAN": -294}}, "meV_per_%_of_strain_under_uniaxial_stress": {"[1 0 0]": {"HSE06": -156, "DD-r²SCAN": -170, "r²SCAN": -152}}}}, {"charge": 0, "net_spin_μB": 0, "structure_in_HSE06": {"point_group_within_0.1_Å": "m", "in_words": "One H lies between the sites, with 1 N at 1.01 Å. One N has 1 H at 1.01 Å and 3 Al at 1.82 to 1.93 Å, and lies on a site of O, which in the perfect crystal has 3 neighbours at a mean 1.83 Å.", "nearest_atoms_Å": ["H 0.50 0.00 -0.08", "N -0.50 0.00 0.08", "Al -1.03 0.00 -1.67", "Al -0.87 -1.47 1.26", "Al -0.87 1.47 1.26"]}, "Bader_charges_and_volumes_in_HSE06": "H +0.31 e and 2.4 Å³; N -1.96 e and 13.9 Å³", "elastic_dipole_eV": {"HSE06": [5.3, 4.1, 4.0, 0.0, 2.1, 0.0], "DD-r²SCAN": [5.8, 4.6, 4.3, 0.0, 2.2, 0.0], "r²SCAN": [5.5, 4.2, 4.1, 0.0, 2.1, 0.0]}, "relaxation_volume_Å3": {"HSE06": 3.7, "DD-r²SCAN": 3.7, "r²SCAN": 3.8}, "slopes_of_the_formation_energy": {"meV_per_%_of_biaxial_strain": {"(0 0 1)": {"HSE06": -79, "DD-r²SCAN": -86, "r²SCAN": -81}}, "meV_per_%_of_strain_under_uniaxial_stress": {"[1 0 0]": {"HSE06": -38, "DD-r²SCAN": -41, "r²SCAN": -39}}}}, {"charge": -2, "net_spin_μB": 0, "structure_in_HSE06": {"point_group_within_0.1_Å": "1", "in_words": "One H lies between the sites, with 2 Al at 1.60 to 1.66 Å. One N has 4 Al at 1.82 to 1.91 Å, and lies on a site of O, which in the perfect crystal has 4 neighbours at a mean 1.93 Å.", "nearest_atoms_Å": ["N -0.17 0.77 0.85", "H 0.17 -0.77 -0.85", "Al 1.09 -2.02 -0.50", "Al 1.07 0.56 -0.46", "Al -0.30 2.13 2.12", "Al -1.91 0.74 0.17", "Al -0.31 -0.67 2.10"]}, "Bader_charges_and_volumes_in_HSE06": "H -0.80 e and 5.8 Å³; N -2.41 e and 14.6 Å³", "elastic_dipole_eV": {"HSE06": [14.2, 9.4, 14.3, 0.7, -3.8, -0.8], "DD-r²SCAN": [14.8, 9.8, 15.3, 0.8, -4.0, -0.9], "r²SCAN": [14.5, 9.4, 14.3, 0.8, -3.5, -0.8]}, "relaxation_volume_Å3": {"HSE06": 9.9, "DD-r²SCAN": 9.7, "r²SCAN": 10.1}, "relaxation_volume_with_the_Fermi_level_at_the_conduction_band_Å3": {"HSE06": -4.6, "DD-r²SCAN": -4.8, "r²SCAN": -4.3}, "slopes_of_the_formation_energy": {"meV_per_%_of_biaxial_strain": {"(0 0 1)": {"HSE06": -156, "DD-r²SCAN": -160, "r²SCAN": -161}}, "meV_per_%_of_strain_under_uniaxial_stress": {"[1 0 0]": {"HSE06": -62, "DD-r²SCAN": -63, "r²SCAN": -66}}}}], "levels": [{"transition": "(+2/0)", "notes": ["These charges' lowest forms are different centres, on unlike sites. So this level and its shifts hold only if the defect can move from one to the other.", "In r²SCAN it lies outside the gap."], "above_the_valence_band_eV": {"HSE06": 0.77, "DD-r²SCAN": 1.75, "r²SCAN": -0.15}, "growth_of_its_distance_from_the_valence_band_meV_per_GPa": {"HSE06": -9, "DD-r²SCAN": -9, "r²SCAN": -9}, "growth_of_its_distance_from_the_conduction_band_meV_per_GPa": {"HSE06": 55, "DD-r²SCAN": 54, "r²SCAN": 54}}, {"transition": "(0/-2)", "notes": ["These charges' lowest forms are different centres, on unlike sites. So this level and its shifts hold only if the defect can move from one to the other."], "above_the_valence_band_eV": {"HSE06": 5.8, "DD-r²SCAN": 7.08, "r²SCAN": 4.94}, "growth_of_its_distance_from_the_valence_band_meV_per_GPa": {"HSE06": 19, "DD-r²SCAN": 19, "r²SCAN": 20}, "growth_of_its_distance_from_the_conduction_band_meV_per_GPa": {"HSE06": 26, "DD-r²SCAN": 27, "r²SCAN": 25}}], "agreement_of_the_methods": "Each of the defect's volumes and slopes has 3 methods. Of the 15 that aren't close to zero, they agree on every sign, and their range is a median 5% of the largest size. They agree on the order of the charges' volumes.", "series_in_HSE06": {"hydrostatic_pressure": {"volume_change_%": [-1.5, 0.0, 1.5], "pressure_GPa": [3.14, 0.0, -2.96], "band_gap_eV": [6.74, 6.601, 6.464], "charge_+2": {"change_in_formation_energy_meV": [128, 0, -126], "the_same_at_the_conduction_band_meV": [406, 0, -399], "mean_distance_from_H_to_its_1_nearest_O_Å": [0.969, 0.969, 0.968], "mean_distance_from_N_to_its_1_nearest_O_Å": [1.549, 1.551, 1.554]}, "charge_0": {"change_in_formation_energy_meV": [72, 0, -69], "mean_distance_from_H_to_its_1_nearest_N_Å": [1.007, 1.008, 1.009], "mean_distance_from_N_to_its_1_nearest_H_Å": [1.007, 1.008, 1.009]}, "charge_-2": {"change_in_formation_energy_meV": [192, 0, -188], "mean_distance_from_H_to_its_2_nearest_Al_Å": [1.618, 1.625, 1.632], "mean_distance_from_N_to_its_4_nearest_Al_Å": [1.859, 1.867, 1.876]}, "(+2/0)_between_different_centres_above_the_valence_band_eV": [0.747, 0.775, 0.803], "(0/-2)_between_different_centres_above_the_valence_band_eV": [5.863, 5.803, 5.744]}, "biaxial_strain_on_(0 0 1)": {"strain_%": [-2.0, -1.0, 0.0, 1.0, 2.0], "stress_GPa": [-8.42, -4.26, 0.0, 4.25, 8.42], "volume_change_per_unit_strain": 1.5, "band_gap_eV": [6.832, 6.719, 6.601, 6.475, 6.341], "rise_of_the_valence_top_beyond_its_mean_slope_meV": [-4, 0, 0, 0, -1], "charge_+2": {"change_in_formation_energy_meV": [613, 301, 0, -290, -571], "the_same_at_the_conduction_band_meV": [1075, 538, 0, -541, -1090], "mean_distance_from_H_to_its_1_nearest_O_Å": [0.97, 0.969, 0.969, 0.968, 0.968], "mean_distance_from_N_to_its_1_nearest_O_Å": [1.552, 1.551, 1.551, 1.551, 1.552]}, "charge_0": {"change_in_formation_energy_meV": [182, 84, 0, -74, -139], "mean_distance_from_H_to_its_1_nearest_N_Å": [1.006, 1.008, 1.008, 1.009, 1.01], "mean_distance_from_N_to_its_1_nearest_H_Å": [1.006, 1.008, 1.008, 1.009, 1.01]}, "charge_-2": {"change_in_formation_energy_meV": [332, 159, 0, -154, -307], "mean_distance_from_H_to_its_2_nearest_Al_Å": [1.603, 1.614, 1.625, 1.636, 1.648], "mean_distance_from_N_to_its_4_nearest_Al_Å": [1.852, 1.859, 1.867, 1.875, 1.883]}, "(+2/0)_between_different_centres_above_the_valence_band_eV": [0.559, 0.667, 0.775, 0.883, 0.991], "(0/-2)_between_different_centres_above_the_valence_band_eV": [5.878, 5.841, 5.803, 5.763, 5.719]}, "uniaxial_stress_along_[1 0 0]": {"strain_%": [-1.0, 0.0, 1.0], "stress_GPa": [-2.06, 0.0, 2.1], "volume_change_per_unit_strain": 0.44, "band_gap_eV": [6.627, 6.601, 6.574], "charge_+2": {"change_in_formation_energy_meV": [157, 0, -152], "the_same_at_the_conduction_band_meV": [210, 0, -205], "mean_distance_from_H_to_its_1_nearest_O_Å": [0.968, 0.969, 0.969], "mean_distance_from_N_to_its_1_nearest_O_Å": [1.553, 1.551, 1.55]}, "charge_0": {"change_in_formation_energy_meV": [39, 0, -37], "mean_distance_from_H_to_its_1_nearest_N_Å": [1.008, 1.008, 1.009], "mean_distance_from_N_to_its_1_nearest_H_Å": [1.008, 1.008, 1.009]}, "charge_-2": {"change_in_formation_energy_meV": [63, 0, -58], "mean_distance_from_H_to_its_2_nearest_Al_Å": [1.628, 1.625, 1.623], "mean_distance_from_N_to_its_4_nearest_Al_Å": [1.865, 1.867, 1.869]}, "(+2/0)_between_different_centres_above_the_valence_band_eV": [0.716, 0.775, 0.833], "(0/-2)_between_different_centres_above_the_valence_band_eV": [5.815, 5.803, 5.793]}}, "run_times": ["HSE06 relaxation and search for lower states of the perfect supercell, in the DFT code (190 atoms): 25 s on one H200.", "HSE06 relaxation and search for lower states, in the DFT code, 3 runs (191 atoms): 1,533 to 2,203 s each on 8 vCPUs (AMD EPYC 9755).", "HSE06 relaxations and searches for lower states under strain of the perfect supercell, in the DFT code, 3 runs (190 atoms): 43 to 73 s each on one H200.", "HSE06 relaxations and searches for lower states under strain, in the DFT code, 3 runs (191 atoms): 13,362 to 24,550 s each on 8 vCPUs (Intel Xeon).", "DD-r²SCAN relaxation and search for lower states of the perfect supercell, in the DFT code (190 atoms): 34 s on one H200.", "DD-r²SCAN relaxation and search for lower states, in the DFT code, 3 runs (191 atoms): 35 to 37 s each on one H100.", "r²SCAN relaxation and search for lower states of the perfect supercell, in the DFT code (190 atoms): 121 s on 8 vCPUs (AMD EPYC).", "r²SCAN relaxation and search for lower states, in the DFT code, 3 runs (191 atoms): 152 to 174 s each on 8 vCPUs (AMD EPYC 9755)."]}